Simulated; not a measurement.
{"material": "P-1 Ca₂V₂O₇(101) on Pna2₁ ZnSiN₂(010)", "family": "junctions of semiconductors and insulators", "design": {"substrate": "ZnSiN2", "film": "Ca2V2O7", "fit": 1}, "method": "One abrupt interface between two stoichiometric slabs in vacuum, at 0 K, with the film strained to the substrate. Each crystal was relaxed beforehand in r²SCAN+rVV10 in VASP. The learned potential PET-MAD ranked its faces and endings, and with D3 chose the arrangement, and but for a ferromagnet set the film's thinning and inner displacements and each slab's far face, which DFT holds as they are. r²SCAN+rVV10 in our DFT code (PAW, 480 eV, dipole correction) relaxed up to 6 Å on each side of the interface, and the same atoms of each slab alone, for up to three pairs of endings. The values are those of the pair with the highest work of separation less what its two cuts cost in the potential. Band edges are those of the unstrained bulk crystals in HSE06, plus any spin–orbit shift from r²SCAN in VASP, lined up by the atoms' potentials in each slab's middle, and followed to the interface along any field there.", "check_against_measurements": {"summary": "The valence offsets were compared with published measurements on 103 pairs, whatever face was measured, and the conduction offsets on 40, many of them derived from measured gaps. They were 0.91 and 0.93 eV off (root mean square). Half of the valence offsets were within 0.38 eV, but 19 missed by over 1 eV, and the worst by 3.9 eV. Sorted afterwards, those with a face that is said to be made neutral by a partly filled plane, or with a warning of a field, did no better than predicting no change, and those with a gap of over 6 eV were about 1.2 eV off. The work and the dipole are unchecked. About a fifth of the library was added after this comparison: most of its magnets, ordered alloys and semimetals, every crystal of over 24 atoms, and those with Pr, Nd or a noble gas.", "properties": {"valence offset": {"bar": "missed, with a mean error in a change of 0.92 eV, against a bar of 0.35 and 1.76 for predicting no change", "least_change_taken_as_resolved": "0.95 eV"}, "conduction offset": {"bar": "missed, with a mean error in a change of 0.70 eV, against a bar of 0.35 and 1.42 for predicting no change", "least_change_taken_as_resolved": "0.95 eV"}}}, "known_limit": "Where a line on other endings gives only their values, their warnings weren't printed. Such an ending may have a field, charge in its bands, next to no gap or rearranged atoms, as about half of those in a test of junctions did.", "warnings": ["Nothing tests whether the two crystals would react, or whether this interface could be grown. Other faces, endings or oxygen contents can give very different values."], "substrate": {"formula": "ZnSiN2", "space_group": "Pna2_1", "lattice_lengths_A": [5.229, 6.244, 5.019], "face": "(010)", "cells_in_the_ending": 1, "outer_planes_before_relaxing": "ZnSiN, N at 0.3 Å, ZnSiN at 1.7 Å, N at 1.9 Å", "hse06_gap_eV": 4.88, "spin_orbit_coupling_included": true, "bare_ionisation_energy_eV": 7.25, "bare_electron_affinity_eV": 2.37}, "film": {"formula": "Ca2V2O7", "space_group": "P-1", "lattice_lengths_A": [6.649, 6.915, 6.995], "face": "(101)", "cells_in_the_ending": 1, "outer_planes_before_relaxing": "CaO, V at 0.8 Å, O₂ at 1.3 Å, O₂ at 2.0 Å", "hse06_gap_eV": 4.51, "spin_orbit_coupling_included": false, "bare_ionisation_energy_eV": 7.32, "bare_electron_affinity_eV": 2.81}, "fit": "1 cell of Ca₂V₂O₇(101) on 2 of ZnSiN₂(010), with [10-1] along [101], in 52.5 Å² and 184 atoms; the film is strained by +4.8% and +0.3% in the plane and −1.0% along its normal", "values": {"valence_offset_eV": -0.68, "conduction_offset_eV": -1.05, "work_of_separation_J_per_m2": 1.28, "shortest_distance_across_A": 1.68, "interface_dipole_eV": -0.61, "alignment": "staggered (type II), with the lower conduction edge in Ca₂V₂O₇ and the higher valence edge in ZnSiN₂"}, "standard_errors": {}, "definitions": {"valence_offset_eV": "The film's valence edge less the substrate's.", "conduction_offset_eV": "The film's conduction edge less the substrate's.", "work_of_separation_J_per_m2": "The energy to part the interface into two relaxed slabs, with the film still strained.", "shortest_distance_across_A": "The shortest distance between an atom of the substrate and one of the film.", "interface_dipole_eV": "How far joining raises the film's levels against the substrate's, from where a common vacuum level puts them."}, "search": ["the learned potential PET-MAD, with D3's dispersion, relaxed 64 placings of 2 pairs of endings, and has a work of separation of 1.31 J/m² for this one", "ZnSiN₂ ends, before relaxing and in one cell of its face, in ZnSiN, N at 0.3 Å, ZnSiN at 1.7 Å, N at 1.9 Å", "Ca₂V₂O₇ ends, before relaxing and in one cell of its face, in CaO, V at 0.8 Å, O₂ at 1.3 Å, O₂ at 2.0 Å"], "other_endings": ["in the same DFT with ZnSiN₂ ending in another arrangement of the same planes, which ranks 0.06 J/m² behind: valence offset −0.85 eV, conduction offset −1.22 eV, dipole −0.81 eV and work of separation 1.13 J/m²"], "bonding": "shortest distance across 1.68 Å (O–Si, the film's atom first); contacts within 1.17 times their covalent radii and 0.7 Å of both atoms' shortest: O–Si 1.9 per nm² at 1.68 Å, V–N 1.9 per nm² at 2.03 Å, Ca–N 1.9 per nm² at 2.60 Å", "structure": {"cell_A": [[5.019, 5.229, 0.0], [-5.019, 5.229, 0.0], [0.0, 0.0, 56.0]], "symbols": "N Zn Si N N Si Zn N N Zn Si N N Si Zn N N Zn Si N N Si Zn N N Zn Si N N Si Zn N N Zn Si N N Si Zn N N Zn Si N N Si Zn N N Zn Si N N Si Zn N N Zn Si N N Si Zn N N Zn Si N N Si Zn N N Zn Si N N Si Zn N N Zn Si N N Si Zn N N Zn Si N N Si Zn N O Ca V O O O O O Ca O V V O Ca O O O O O O V Ca Ca V O O O O O O Ca O V V O Ca O O O O O O V Ca Ca V O O O O O O Ca O V V O Ca O O O O O O V Ca Ca V O O O O O O Ca O V V O Ca O O O O O V Ca O", "substrate_atoms": 96, "positions_from_the_learned_potential_A": [[0.75, 2.89, 6.95], [-0.1, 4.56, 7.26], [2.29, 3.15, 7.43], [3.0, 4.67, 7.33], [-2.02, 7.28, 8.52], [-2.52, 5.61, 8.69], [-0.01, 2.13, 8.62], [-4.25, 5.51, 8.86], [3.27, 4.96, 10.11], [2.51, 3.07, 10.3], [-0.0, 10.07, 10.27], [0.47, 3.17, 10.42], [0.48, 0.56, 11.66], [-0.0, 7.46, 11.82], [-2.51, 5.67, 11.84], [-1.74, 7.55, 11.99], [0.77, 2.91, 13.22], [0.0, 4.79, 13.38], [2.51, 2.99, 13.38], [2.99, 4.67, 13.55], [-2.03, 7.28, 14.78], [-2.51, 5.61, 14.94], [0.0, 2.18, 14.95], [-4.25, 5.52, 15.11], [3.28, 4.94, 16.34], [2.51, 3.05, 16.5], [-0.0, 10.08, 16.51], [0.48, 3.18, 16.67], [0.48, 0.56, 17.9], [-0.0, 7.46, 18.07], [-2.51, 5.67, 18.07], [-1.74, 7.55, 18.23], [0.77, 2.9, 19.46], [0.0, 4.78, 19.62], [2.5, 3.0, 19.63], [2.99, 4.67, 19.79], [-2.03, 7.29, 21.03], [-2.52, 5.61, 21.18], [-0.0, 2.16, 21.18], [-4.26, 5.49, 21.33], [3.25, 4.96, 22.6], [2.46, 3.12, 22.78], [-0.03, 10.09, 22.76], [0.49, 3.16, 22.87], [0.47, 0.54, 24.09], [-0.21, 7.3, 23.98], [-2.65, 5.69, 24.2], [-1.78, 7.51, 24.42], [0.75, 8.12, 6.95], [-0.1, 9.79, 7.26], [-2.73, 3.15, 7.43], [-2.02, 4.67, 7.33], [3.0, 7.28, 8.52], [2.5, 5.61, 8.69], [-0.01, 7.36, 8.62], [0.76, 5.51, 8.86], [-1.75, 4.96, 10.11], [-2.51, 3.07, 10.3], [-0.0, 4.85, 10.27], [0.47, 8.4, 10.42], [0.48, 5.79, 11.66], [-0.0, 2.23, 11.82], [2.51, 5.67, 11.84], [-1.74, 2.32, 11.99], [0.77, 8.13, 13.22], [0.0, 10.02, 13.38], [-2.51, 2.99, 13.38], [-2.03, 4.67, 13.55], [2.99, 7.28, 14.78], [2.51, 5.61, 14.94], [0.0, 7.41, 14.95], [0.77, 5.52, 15.11], [-1.74, 4.94, 16.34], [-2.51, 3.05, 16.5], [-0.0, 4.85, 16.51], [0.48, 8.41, 16.67], [0.48, 5.79, 17.9], [-0.0, 2.23, 18.07], [2.51, 5.67, 18.07], [-1.74, 2.32, 18.23], [0.77, 8.14, 19.46], [-0.0, 10.02, 19.61], [-2.51, 3.0, 19.63], [-2.03, 4.67, 19.79], [2.98, 7.29, 21.03], [2.51, 5.62, 21.18], [-0.01, 7.39, 21.14], [0.77, 5.53, 21.33], [-1.72, 4.95, 22.58], [-2.45, 3.07, 22.83], [0.01, 4.81, 22.73], [0.49, 8.41, 22.92], [0.5, 5.77, 24.14], [-0.01, 2.17, 24.27], [2.47, 6.02, 24.22], [-1.66, 2.43, 24.51], [-0.96, 2.16, 49.05], [-4.42, 5.82, 48.39], [-2.04, 2.82, 47.95], [-2.44, 4.51, 48.1], [1.65, 7.11, 47.74], [-0.58, 9.76, 47.1], [1.56, 2.02, 46.92], [-1.22, 2.48, 46.32], [-1.71, 5.77, 46.2], [0.53, 4.57, 46.18], [0.46, 2.91, 45.95], [-0.22, 9.25, 45.55], [-0.35, 7.56, 45.45], [1.83, 6.37, 45.43], [-3.58, 4.47, 45.16], [3.65, 4.83, 44.5], [0.78, 2.49, 44.35], [-1.62, 5.49, 43.96], [2.61, 7.74, 43.66], [1.0, 5.38, 43.36], [-2.72, 4.12, 43.34], [2.42, 3.4, 43.02], [-0.54, 1.2, 42.88], [-0.42, 5.66, 42.54], [-4.15, 4.44, 42.54], [-0.77, 7.27, 42.19], [-1.51, 4.29, 41.95], [1.13, 2.15, 41.49], [3.28, 5.01, 41.4], [0.49, 5.23, 40.75], [0.04, 8.72, 40.55], [2.15, 7.43, 40.48], [2.1, 5.75, 40.33], [1.56, 1.71, 39.9], [-3.51, 5.26, 39.75], [-1.4, 3.96, 39.68], [-1.85, 7.46, 39.47], [0.38, 2.44, 38.83], [2.53, 5.3, 38.73], [0.15, 8.4, 38.27], [-0.57, 5.42, 38.03], [-2.22, 3.01, 37.68], [-0.94, 7.03, 37.68], [-0.82, 1.02, 37.34], [1.24, 4.05, 37.2], [1.36, 8.52, 36.86], [-2.37, 7.29, 36.86], [-4.01, 4.89, 36.51], [0.28, 7.14, 36.27], [2.91, 5.01, 35.81], [0.05, 2.64, 35.71], [-2.74, 2.86, 35.07], [-3.2, 6.35, 34.86], [-1.09, 5.06, 34.8], [-1.13, 3.37, 34.64], [3.34, 4.56, 34.21], [-1.72, 8.11, 34.06], [0.38, 6.82, 33.99], [-0.07, 10.31, 33.79], [2.16, 5.3, 33.15], [-0.7, 2.93, 33.05], [-3.09, 6.03, 32.58], [1.21, 8.28, 32.35], [-0.44, 5.87, 32.0], [-4.17, 4.65, 32.0], [0.97, 3.88, 31.66], [3.03, 6.87, 31.58], [-1.88, 6.18, 31.2], [4.44, 4.91, 31.17], [-2.19, 7.79, 30.83], [-2.96, 4.8, 30.6], [-0.24, 2.5, 30.21], [1.79, 5.49, 30.04], [-1.02, 5.8, 29.36], [3.54, 3.97, 29.13], [0.68, 7.98, 29.12], [0.62, 6.29, 29.0], [-0.03, 2.15, 28.57], [-0.1, 0.48, 28.32], [-3.0, 4.48, 28.41], [1.58, 2.66, 27.99], [-1.23, 3.05, 27.76], [1.0, 5.83, 27.45], [-1.22, 8.37, 26.87], [-2.28, 5.79, 26.45], [-2.5, 7.5, 26.36], [-0.32, 4.52, 26.28], [0.91, 2.8, 25.51]], "relaxed_positions_A": [[0.75, 2.89, 6.95], [-0.1, 4.56, 7.26], [2.29, 3.15, 7.43], [3.0, 4.67, 7.33], [-2.02, 7.28, 8.52], [-2.52, 5.61, 8.69], [-0.01, 2.13, 8.62], [-4.25, 5.51, 8.86], [3.27, 4.96, 10.11], [2.51, 3.07, 10.3], [-0.0, 10.07, 10.27], [0.47, 3.17, 10.42], [0.48, 0.56, 11.66], [-0.0, 7.46, 11.82], [-2.51, 5.67, 11.84], [-1.74, 7.55, 11.99], [0.77, 2.91, 13.22], [0.0, 4.79, 13.38], [2.51, 2.99, 13.38], [2.99, 4.67, 13.55], [-2.03, 7.28, 14.78], [-2.51, 5.61, 14.94], [0.0, 2.18, 14.95], [-4.25, 5.52, 15.11], [3.28, 4.94, 16.34], [2.51, 3.05, 16.5], [-0.0, 10.08, 16.51], [0.48, 3.18, 16.67], [0.48, 0.56, 17.9], [-0.0, 7.46, 18.07], [-2.51, 5.67, 18.07], [-1.74, 7.55, 18.23], [0.77, 2.9, 19.47], [0.0, 4.78, 19.62], [2.51, 3.0, 19.63], [2.99, 4.67, 19.8], [-2.03, 7.29, 21.03], [-2.52, 5.61, 21.18], [-0.0, 2.16, 21.19], [-4.26, 5.49, 21.34], [3.26, 4.96, 22.61], [2.47, 3.11, 22.78], [-0.03, 10.1, 22.77], [0.49, 3.17, 22.89], [0.47, 0.55, 24.11], [-0.2, 7.3, 24.0], [-2.65, 5.67, 24.21], [-1.78, 7.51, 24.45], [0.75, 8.12, 6.95], [-0.1, 9.79, 7.26], [-2.73, 3.15, 7.43], [-2.02, 4.67, 7.33], [3.0, 7.28, 8.52], [2.5, 5.61, 8.69], [-0.01, 7.36, 8.62], [0.76, 5.51, 8.86], [-1.75, 4.96, 10.11], [-2.51, 3.07, 10.3], [-0.0, 4.85, 10.27], [0.47, 8.4, 10.42], [0.48, 5.79, 11.66], [-0.0, 2.23, 11.82], [2.51, 5.67, 11.84], [-1.74, 2.32, 11.99], [0.77, 8.13, 13.22], [0.0, 10.02, 13.38], [-2.51, 2.99, 13.38], [-2.03, 4.67, 13.55], [2.99, 7.28, 14.78], [2.51, 5.61, 14.94], [0.0, 7.41, 14.95], [0.77, 5.52, 15.11], [-1.74, 4.94, 16.34], [-2.51, 3.05, 16.5], [-0.0, 4.85, 16.51], [0.48, 8.41, 16.67], [0.48, 5.79, 17.9], [-0.0, 2.23, 18.07], [2.51, 5.67, 18.07], [-1.74, 2.32, 18.23], [0.77, 8.14, 19.46], [-0.0, 10.02, 19.62], [-2.51, 3.0, 19.63], [-2.03, 4.67, 19.79], [2.98, 7.29, 21.03], [2.51, 5.62, 21.19], [-0.0, 7.39, 21.14], [0.77, 5.52, 21.34], [-1.72, 4.95, 22.59], [-2.45, 3.06, 22.83], [0.02, 4.81, 22.74], [0.49, 8.41, 22.94], [0.5, 5.77, 24.15], [-0.02, 2.18, 24.28], [2.49, 6.01, 24.24], [-1.67, 2.46, 24.53], [-0.96, 2.16, 49.06], [-4.42, 5.82, 48.4], [-2.04, 2.82, 47.96], [-2.44, 4.51, 48.11], [1.65, 7.11, 47.75], [-0.58, 9.76, 47.11], [1.56, 2.02, 46.93], [-1.22, 2.48, 46.33], [-1.71, 5.77, 46.21], [0.53, 4.57, 46.19], [0.46, 2.91, 45.96], [-0.22, 9.25, 45.57], [-0.35, 7.56, 45.46], [1.83, 6.37, 45.44], [-3.58, 4.46, 45.17], [3.65, 4.82, 44.51], [0.78, 2.49, 44.36], [-1.62, 5.49, 43.97], [2.61, 7.73, 43.67], [1.0, 5.38, 43.37], [-2.72, 4.12, 43.35], [2.42, 3.4, 43.04], [-0.54, 1.19, 42.89], [-0.42, 5.66, 42.55], [-4.15, 4.44, 42.55], [-0.77, 7.26, 42.2], [-1.5, 4.29, 41.96], [1.13, 2.15, 41.5], [3.28, 5.01, 41.41], [0.5, 5.23, 40.76], [0.04, 8.72, 40.56], [2.15, 7.43, 40.49], [2.1, 5.74, 40.34], [1.56, 1.71, 39.91], [-3.5, 5.25, 39.76], [-1.4, 3.96, 39.69], [-1.85, 7.45, 39.48], [0.38, 2.44, 38.84], [2.53, 5.3, 38.74], [0.15, 8.4, 38.28], [-0.57, 5.42, 38.05], [-2.22, 3.01, 37.69], [-0.93, 7.02, 37.69], [-0.81, 1.02, 37.35], [1.24, 4.05, 37.21], [1.36, 8.51, 36.87], [-2.37, 7.29, 36.87], [-4.01, 4.89, 36.52], [0.28, 7.14, 36.28], [2.91, 5.0, 35.82], [0.05, 2.63, 35.72], [-2.74, 2.86, 35.08], [-3.2, 6.34, 34.87], [-1.08, 5.05, 34.81], [-1.13, 3.37, 34.65], [3.34, 4.56, 34.23], [-1.72, 8.11, 34.07], [0.39, 6.81, 34.0], [-0.07, 10.31, 33.8], [2.16, 5.3, 33.16], [-0.7, 2.92, 33.06], [-3.09, 6.02, 32.59], [1.21, 8.28, 32.36], [-0.44, 5.87, 32.01], [-4.17, 4.65, 32.01], [0.97, 3.88, 31.67], [3.03, 6.88, 31.56], [-1.87, 6.18, 31.2], [4.44, 4.91, 31.19], [-2.19, 7.79, 30.86], [-2.96, 4.8, 30.61], [-0.24, 2.51, 30.24], [1.78, 5.49, 30.06], [-1.03, 5.8, 29.38], [3.53, 3.96, 29.14], [0.69, 7.98, 29.13], [0.61, 6.29, 29.01], [-0.04, 2.15, 28.59], [-0.13, 0.48, 28.36], [-3.01, 4.5, 28.4], [1.57, 2.64, 28.02], [-1.24, 3.05, 27.78], [0.98, 5.82, 27.46], [-1.25, 8.39, 26.9], [-2.29, 5.78, 26.47], [-2.5, 7.5, 26.34], [-0.34, 4.51, 26.27], [0.91, 2.81, 25.52]], "largest_force_eV_per_A": 0.049}, "run_times": ["structure search with the learned potential PET-MAD and D3 (184 atoms): 729 s on 16 vCPUs (Intel Xeon).", "r²SCAN+rVV10 potentials and edges of a bulk crystal in our DFT code, 2 runs (16 to 22 atoms): 5 to 8 s each on 16 vCPUs (AMD EPYC).", "HSE06 band edges of a bulk crystal in our DFT code (16 atoms): 12 s on 16 vCPUs (Intel Xeon).", "HSE06 band edges of a bulk crystal in our DFT code (22 atoms): 12 s on 60 vCPUs (AMD EPYC).", "r²SCAN+rVV10 relaxation of a slab in our DFT code, 5 runs (88 to 184 atoms): 37 to 308 s each on 16 vCPUs (AMD EPYC).", "r²SCAN+rVV10 single point of a slab in our DFT code, 5 runs (88 to 184 atoms): 35 to 248 s each on 16 vCPUs (AMD EPYC, Intel Xeon)."]}